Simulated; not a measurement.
{"formula": "GeAsS", "space_group": "Pnna", "property": "orbital make-up of the electronic states", "method": {"name": "r²SCAN+rVV10, with Löwdin's projections of the states", "program": "our DFT code", "known_error": "In our tests on 61 crystals, our DFT code and VASP agreed within 0.05 eV on a centre and 1 point on a share nine times in ten, but another choice of orbitals often changes a share by 10 to 60% of itself, and typically moves a centre by 0.1 eV, or by 0.3 for an early metal's d and 0.7 for a metal's p."}, "notes": ["Our DFT code projects the states on free atoms' orbitals, made orthogonal by Löwdin's method, and our own script averages over energy, so counts and shares are approximate.", "A shell's centre is the mean energy of the middle 80% of its filled states, over all its element's atoms, and its marks are the means around their 10% and 90% points. Its count includes its share of the bonds, so a formally empty shell has one too.", "Energies are from the valence-band top, and states are counted down to −17 eV. A shell may have gaps between its marks, so its centre is a mean and needn't be a level. Weight in a distant band can pull a mark far out, and the centre too.", "The shares of the highest filled and the lowest empty state are means over any states that are degenerate with them. Those within 0.3 eV can differ, since a flatter band nearby can outweigh that state.", "The rest of the states lies in shells that aren't named, such as most elements' outer s, or in no orbital, as between the atoms.", "The remaining notes are on the crystal's structure and ground state.", "The gap in r²SCAN+rVV10 is typically 20 to 30% too narrow, by our tests."], "structure": {"cell": {"a": 4.981, "b": 10.004, "c": 11.635}, "sites": [["Ge", "4c", 0.25, 0, 0.2373], ["Ge", "4d", 0.6909, 0.25, 0.25], ["As", "8e", 0.0814, 0.5897, 0.8751], ["S", "8e", 0.0743, 0.651, 0.3811]], "relaxed_in": "r²SCAN+rVV10", "starting_structure": "a guess, made by putting other elements into another crystal's structure, and relaxing or resizing it with learned potentials"}, "values": {"filled_shells": {"Ge 4s": {"electrons_per_atom": 1.3, "centre_eV": -9.03, "lower_mark_eV": -14.0, "upper_mark_eV": -4.6}, "Ge 4p": {"electrons_per_atom": 2.3, "centre_eV": null, "lower_mark_eV": null, "upper_mark_eV": -1.3}, "As 4s": {"electrons_per_atom": 1.7, "centre_eV": -9.75, "lower_mark_eV": -12.3, "upper_mark_eV": -3.2}, "As 4p": {"electrons_per_atom": 3.3, "centre_eV": -2.41, "lower_mark_eV": -7.2, "upper_mark_eV": -0.4}, "S 3p": {"electrons_per_atom": 4.5, "centre_eV": -2.47, "lower_mark_eV": -6.0, "upper_mark_eV": -0.5}}, "shares_within_0.3_eV_of_the_valence_band_top_percent": {"S 3p": 43, "As 4p": 43, "Ge 4p": 7, "As 4s": 5, "Ge 4s": 1, "the rest": 1}, "shares_within_0.3_eV_of_the_conduction_band_bottom_percent": {"As 4p": 32, "Ge 4s": 27, "S 3p": 17, "Ge 4p": 11, "As 4s": 5, "the rest": 8}, "shares_of_the_highest_filled_state_percent": {"As 4p": 51, "S 3p": 30, "Ge 4p": 11, "As 4s": 6, "Ge 4s": 1, "the rest": 1}, "shares_of_the_lowest_empty_state_percent": {"As 4p": 33, "Ge 4s": 30, "S 3p": 15, "Ge 4p": 8, "As 4s": 7, "the rest": 7}}, "ground_state": {"method": "r²SCAN+rVV10", "program": "our DFT code", "energy_above_hull_meV_per_atom": 0, "magnetic_order": "none"}, "notes_on_the_results": {"notes": ["Part of Ge 4p lies far down, among the s bands, which pull its lower mark down to −12.6 eV, and can pull its centre too, which comes out at −4.90 eV, so neither is given as a value."]}, "run_times": {"this_property": ["Our DFT code, r²SCAN+rVV10 single point with density of states (24 atoms, 45 k-points, 330-point k-mesh for the density of states): 62 s on 16 vCPUs (AMD EPYC)."]}}